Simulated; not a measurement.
{"series": "Defects on a site of Ga in wurtzite GaN, at the charge +3", "what_changes": "the guest", "about": "These values are gathered from the members' own records, and the series may have further members that aren't given here. A pair of members is compared in the methods that have both. The methods disagree on it if two put it in opposite orders, each by more than any stated margin, and it's otherwise too close to tell if one is within that margin. Signs are counted likewise. A percentage is null where the mean size is within the margin. Agreement between methods doesn't show that they're right.", "quantities": [{"quantity": "the relaxation volume with the Fermi level tied to the conduction band's edge, in Å³", "methods_and_checks": ["Plane-wave PAW DFT, from supercells' stresses, with each method on its own lattice. Against measurements, and as a share of their mean size, HSE06 missed the volumes of 12 dopants in Si, Ge, GaAs and diamond by 20% on average, the pressure shifts of 16 levels in Si, Ge, GaAs and InP by 19%, and the traceless dipoles of 6 defects in Si and diamond by 26%, with every clear sign right. Most of those levels' shifts are largely the band's own. No other host was checked, and so no oxide or nitride."], "members": [{"member": "Mo on a site of Ga", "HSE06": 26.3, "DD-r²SCAN": 25.8, "r²SCAN": 25.7}, {"member": "W on a site of Ga", "HSE06": 26.9, "DD-r²SCAN": 26.4, "r²SCAN": 26.2}], "agreement": {"margin": 0.7, "all methods": {"on_each_member's_sign": {"agree": 2, "disagree": 0}, "on_each_pair's_order": {"agree": 0, "disagree": 0, "too_close_to_tell": 1}}, "DD-r²SCAN against HSE06": {"on_each_member's_sign": {"agree": 2, "disagree": 0}, "on_each_pair's_order": {"agree": 0, "disagree": 0, "too_close_to_tell": 1}, "mean_difference": -0.5, "mean_absolute_difference_as_percent_of_the_mean_size": 1.9, "mean_absolute_difference_in_changes_between_members_as_percent_of_their_mean_size": null}, "r²SCAN against HSE06": {"on_each_member's_sign": {"agree": 2, "disagree": 0}, "on_each_pair's_order": {"agree": 0, "disagree": 0, "too_close_to_tell": 1}, "mean_difference": -0.65, "mean_absolute_difference_as_percent_of_the_mean_size": 2.4, "mean_absolute_difference_in_changes_between_members_as_percent_of_their_mean_size": null}}}]}